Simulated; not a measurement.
{"film": "amorphous In–Ge oxide (In:Ge = 5:1)", "defect": "an oxygen vacancy", "series": "Oxygen vacancies in amorphous In–Ge oxide (In:Ge = 5:1), from site to site", "method": "Plane-wave PAW DFT in our DFT code, at the one k-point (¼, ¼, ¼) and at the film's own fixed lattice. r²SCAN found the structures, with the middle of a smooth cutoff at 330 eV in the searches and then at 540 eV. HSE06, DD-PBE0 and HISS are single points at those structures, at 510 eV. DD-PBE0 has 1/ε∞ = 0.26 of exact exchange, by the film's calculated ε∞, and HISS is a double range-separated hybrid. An even number of electrons was relaxed without spin, and then tested for a lower magnetic state in r²SCAN, but in the hybrids only at saddles with a narrow gap. \"HSE06, relaxed\" is no single point, but has each structure converged again in HSE06. At each charge DFT relaxed starting structures about the site, and for a full shell that stayed there a learned potential proposed more. The lowest form at the site was taken, which needn't be the lowest in the cell. Where hops were searched, it then settled, step by step, into any lower minimum that it reaches with its electrons kept, either over less than 0.2 eV or, if that minimum is no hop away, by a way no higher than its lowest hop. Values are for the settled form unless they say otherwise. A vacancy lies at that O site of the perfect film which is left over when all O are matched to those by the least movement, so it can move while trapped electrons stay on some of the same metals. An ionised one often settles at another site, and its main level then includes that move. Annealing, which wasn't done, would let an ionised one find lower sites and the glass close up further about it, and so raise its levels. Where no other start held two electrons, some moved metals or an O by 1 to 3 Å to make room for them, and how fast such a form arises is unknown. A hop moves an O or H by over 1.5 Å to another site, or changes what an H is bonded to. It keeps any trapped electrons at every minimum and saddle on its way, and in r²SCAN has a barrier back of at least 0.15 eV. Its barrier is r²SCAN's highest saddle over the start, with no zero-point energy or correction for images. Where it has several, those within 0.1 eV of that one were tested too, and some lower ones, as where its prefactor is large. Its rate adds the waiting time over any of them that lengthens the wait by a quarter or more in some method. An untested one may still be the slowest. A rate is along that one way, and counts no time in any minimum but the start. A hop's end may fall further. A single hop may be undone, so these aren't the activation energies of diffusion. Climbing-image nudged elastic bands (NEBs) ran towards the likeliest neighbouring minima. A saddle was sought at each hump, and any that converged was relaxed down both sides, until saddles, or NEBs with no hump, joined the two ends, or a few rounds had run. The lowest hops found are given, with each sort of end in turn. Rates are from harmonic transition-state theory with quantum modes and no thermal expansion, times Skodje and Truhlar's tunnelling factor for a parabolic barrier. A prefactor is one saddle's rate divided by exp(−barrier/kT), so it includes the zero-point energy, which the barrier leaves out. Every method's rate has r²SCAN's prefactor, in which any other mode within 15 cm⁻¹ of zero counts as 15. The modes are the whole cell's, at the lower cutoff. Structures and charges are r²SCAN's. A metal counts as bonded to O and to H within 2.65 and 2.45 Å for In and 2.35 and 2.1 Å for Ge. A bond to O is broken or made if it passes that by 0.15 Å on both sides. Coordinates are in Å from the O, the vacant site, the H or the middle of two H.", "film's_making": "The film is modelled by 6 cubic and periodic cells of 155 atoms, with no surface and no hydrogen of their own. They're fully oxidised (In at +3, Ge at +4), so no cation dopes them, and they have no carriers. A learned potential cooled each from a melt, at 30 K/ps from 1,900 to 700 K, at no pressure. Its cations began mixed at random, and cells so small can't show whether they would separate. 1 more of this film's cells was dropped for beginning to crystallise. r²SCAN relaxed the cells to zero pressure, though a cube keeps a shear stress, mostly of 1 to 2 GPa, and aged them: it put a vacancy (neutral, and +2) or a proton at each O, or a hydride beside each metal atom, relaxed, undid that and relaxed again, and kept forms that were over 0.04 eV lower with no O–O or metal–metal bond. A wider search can still find lower ones. A sputtered or ALD film isn't made so, and its structure may differ.", "known_errors": "A random sample of defects was repeated, across some tens of amorphous oxides of In or Sn with various other cations. At the same structures, 55 r²SCAN barriers differed in VASP by 0.04 eV (root mean square; 5% of their mean). Against the RPA at the same structures, 227 barriers differed by 14% of their mean in r²SCAN, 8% in HSE06, 7% in DD-PBE0 and 18% in HISS (root mean squares). On average r²SCAN's were 7% lower, and HISS's 7% higher. The following tests are of the same methods in amorphous In–Ga–Zn oxides, and not in this film. At 34 sites r²SCAN's search was repeated with twice the effort and another seed. Of their 50 lowest barriers, 37 stayed within 0.05 eV. The rest moved by a median of 24%, and three several-fold, mostly as the defect began in another form. At the full cutoff and with opposite finite differences, 12 hops' r²SCAN prefactors moved by 0.08 of a decade (root mean square; 20%), but the harmonic approximation itself wasn't tested. Converged again in cells eight times as large, in r²SCAN at the lower cutoff, 61 barriers moved by 0.10 eV (root mean square; 12% of their mean), and most where the defect rearranges the film widely. Nine more had saddles whose filled level lay over r²SCAN's conduction edge or within 0.3 eV of it, and at least four of those ionised. Even with their electrons kept at the defect, the nine fell by 25% on average (17% in HSE06 at those structures), and two by over 75%. ", "lab_check": "Nothing that this method gives for defects in this film has been checked against measurements. Against six measured amorphous oxides with Sn or Mg, HSE06's gaps were on average 31% too narrow, and HISS's and DD-PBE0's 12 and 15% off (root mean squares). What follows is of the same method in oxides of In, Ga and Zn alone. We found no measured barrier or rate that is known to be this defect's, so these values are unchecked. Models of films' anneals and transistors' drift that were built on like calculations have missed their tests against measurements.", "cell": {"atoms": "In50 Ge10 O95", "side_Å": 12.67, "film's_density_g/cm³": 6.45}, "site": "cell 4, site 73 (In3), an O that was chosen at random, apart from its cell's others", "charges": [{"charge": "+2", "start": {"vacant_O_site_in_the_perfect_film": {"its_metals_(and_how_many_O_each_has)": "In at 2.05 Å (5 O), In at 2.06 Å (5 O), In at 2.09 Å (6 O)", "Bader_charge_e": -1.26, "electron's_potential_energy_over_the_mean_at_O_eV": 0.64}}, "search": "13 relaxations at neighbouring places, 34 NEBs and 30 saddles", "hops": [{"hop": "the vacancy moves", "saddles_on_the_way": 3, "film's_change": {"furthest_move": "O by 2.56 Å", "move_over_0.5_Å": "10 O and 4 In", "bonds_broken": "8 In–O", "bonds_made": "9 In–O and 1 Ge–O"}, "saddle": {"its_unstable_mode_moves_most": "O", "moving_O's_metals": "In at 2.07 Å (5 O), In at 2.11 Å (5 O)", "atoms_within_3.5_Å_of_the_moving_O_xyz": "O 0.00 0.00 0.00; In 1.20 -0.06 -1.69; In -0.38 1.65 1.27; O -2.29 -1.42 -0.05; In -2.25 0.40 -1.49; O -2.42 1.12 0.90; O 2.25 1.53 -0.74; O -0.71 -0.39 -2.76; O 0.82 0.56 2.74; In 1.43 -1.44 2.17; Ge -2.68 -0.52 1.42; In -0.94 -3.12 0.11; O -0.11 3.29 -0.81; O -1.78 -0.87 2.86", "imaginary_wavenumber_cm⁻¹": 165}, "end": {"metals_about_the_emptied_site": "In3Ge"}, "end_over_the_start_eV": {"r²SCAN": -0.51, "HSE06": -0.59, "DD-PBE0": -0.59, "HISS": -0.62, "HSE06, relaxed": -0.55}, "barrier_eV": {"r²SCAN": 0.85, "HSE06": 0.79, "DD-PBE0": 0.8, "HISS": 0.87, "HSE06, relaxed": 0.83}, "barrier's_range_across_methods": {"eV": 0.08, "percent_of_their_mean": 10}, "zero-point_change_eV": 0.02, "rates": {"100 °C": {"prefactor_THz": 0.37, "log10_of_the_rate_per_second": {"r²SCAN": 0.1, "HSE06": 0.9, "DD-PBE0": 0.8, "HISS": -0.2, "HSE06, relaxed": 0.4}, "range_in_decades": 1.1}, "250 °C": {"prefactor_THz": 0.38, "log10_of_the_rate_per_second": {"r²SCAN": 3.4, "HSE06": 4.0, "DD-PBE0": 3.9, "HISS": 3.2, "HSE06, relaxed": 3.6}, "range_in_decades": 0.8}, "400 °C": {"prefactor_THz": 0.38, "log10_of_the_rate_per_second": {"r²SCAN": 5.2, "HSE06": 5.7, "DD-PBE0": 5.6, "HISS": 5.1, "HSE06, relaxed": 5.4}, "range_in_decades": 0.6}}}, {"hop": "the vacancy moves", "saddles_on_the_way": 1, "film's_change": {"furthest_move": "O by 2.59 Å", "move_over_0.5_Å": "3 O and 1 In", "bonds_broken": "2 In–O", "bonds_made": "3 In–O"}, "saddle": {"its_unstable_mode_moves_most": "O", "moving_O's_metals": "In at 1.97 Å (5 O), In at 1.98 Å (5 O)", "atoms_within_3.5_Å_of_the_moving_O_xyz": "O 0.00 0.00 0.00; In -0.85 -1.24 -1.27; In 1.72 0.21 0.96; O -2.26 0.57 -1.31; O -1.84 0.72 1.84; Ge -2.60 1.15 0.32; O 0.92 2.26 1.52; O -2.00 -2.23 0.32; O 1.00 -2.42 -1.61; In -1.82 -1.29 2.20; O 3.01 -1.02 -0.21; O 1.25 -0.36 2.92; O -0.48 2.76 -1.61; In -0.50 3.42 0.39", "imaginary_wavenumber_cm⁻¹": 127}, "end": {"metals_about_the_emptied_site": "In4"}, "end_over_the_start_eV": {"r²SCAN": 0.23, "HSE06": 0.21, "DD-PBE0": 0.21, "HISS": 0.2, "HSE06, relaxed": 0.22}, "barrier_eV": {"r²SCAN": 1.04, "HSE06": 1.03, "DD-PBE0": 1.03, "HISS": 1.08, "HSE06, relaxed": 1.04}, "barrier's_range_across_methods": {"eV": 0.05, "percent_of_their_mean": 5}, "zero-point_change_eV": -0.01, "rates": {"100 °C": {"prefactor_THz": 12.0, "log10_of_the_rate_per_second": {"r²SCAN": -1.0, "HSE06": -0.8, "DD-PBE0": -0.9, "HISS": -1.4, "HSE06, relaxed": -0.9}, "range_in_decades": 0.7}, "250 °C": {"prefactor_THz": 13.0, "log10_of_the_rate_per_second": {"r²SCAN": 3.1, "HSE06": 3.2, "DD-PBE0": 3.2, "HISS": 2.7, "HSE06, relaxed": 3.1}, "range_in_decades": 0.5}, "400 °C": {"prefactor_THz": 13.0, "log10_of_the_rate_per_second": {"r²SCAN": 5.3, "HSE06": 5.4, "DD-PBE0": 5.4, "HISS": 5.1, "HSE06, relaxed": 5.3}, "range_in_decades": 0.4}}}, {"hop": "the vacancy moves", "saddles_on_the_way": 1, "at_the_highest": "a rearrangement on the way", "film's_change": {"furthest_move": "O by 2.75 Å", "move_over_0.5_Å": "14 O and 2 In", "bonds_broken": "6 In–O and 1 Ge–O", "bonds_made": "8 In–O and 3 Ge–O"}, "saddle": {"its_unstable_mode_moves_most": "O", "moving_O's_metals": "Ge at 1.71 Å (4 O), In at 2.10 Å (6 O)", "atoms_within_3.5_Å_of_the_moving_O_xyz": "O 0.00 0.00 0.00; Ge 1.25 -0.77 0.88; In 0.34 1.10 -1.76; O 0.89 -2.48 0.35; O -2.49 -0.40 0.84; In -0.37 2.51 0.95; O 0.82 -0.59 2.56; O -1.41 2.18 -0.91; In -1.49 -2.30 0.62; O 1.35 2.46 -0.29; O 2.89 -0.32 0.66; O -1.28 -2.28 -1.65; O 0.35 -0.62 -3.16", "imaginary_wavenumber_cm⁻¹": 46}, "end": {"metals_about_the_emptied_site": "In2Ge"}, "end_over_the_start_eV": {"r²SCAN": -0.36, "HSE06": -0.06, "DD-PBE0": -0.03, "HISS": 0.29}, "barrier_eV": {"r²SCAN": 1.06, "HSE06": 1.18, "DD-PBE0": 1.2, "HISS": 1.43, "HSE06, relaxed": 1.19}, "barrier's_range_across_methods": {"eV": 0.37, "percent_of_their_mean": 31}, "zero-point_change_eV": -0.05, "rates": {"100 °C": {"prefactor_THz": 39.0, "log10_of_the_rate_per_second": {"r²SCAN": -0.7, "HSE06": -2.3, "DD-PBE0": -2.6, "HISS": -5.7, "HSE06, relaxed": -2.4}, "range_in_decades": 5.0}, "250 °C": {"prefactor_THz": 33.0, "log10_of_the_rate_per_second": {"r²SCAN": 3.3, "HSE06": 2.2, "DD-PBE0": 2.0, "HISS": -0.2, "HSE06, relaxed": 2.1}, "range_in_decades": 3.6}, "400 °C": {"prefactor_THz": 30.0, "log10_of_the_rate_per_second": {"r²SCAN": 5.6, "HSE06": 4.7, "DD-PBE0": 4.5, "HISS": 2.8, "HSE06, relaxed": 4.6}, "range_in_decades": 2.8}}, "notes": ["At the end, relaxing in HSE06 led to another structure, with a move of 0.8 Å, so that has no value."]}]}, {"charge": "0", "start": {"vacant_O_site_in_the_perfect_film": {"its_metals_(and_how_many_O_each_has)": "In at 2.05 Å (5 O), In at 2.06 Å (5 O), In at 2.09 Å (6 O)", "Bader_charge_e": -1.26, "electron's_potential_energy_over_the_mean_at_O_eV": 0.64}, "trapped_electrons": {"of_the_highest_filled_level": "In with 4 O has 20% (and gains 0.63 e), In with 5 O has 16% (and gains 0.46 e)", "closest_of_those_metals": "In–In at 2.94 Å, against 3.65 in the perfect film"}}, "search": "14 relaxations at neighbouring places, 13 NEBs and 18 saddles", "ionising": "It can give electrons to the conduction band. In r²SCAN the lowest such way found has its top 0.29 eV over the start. That is only an upper bound, and has no rate, since the band lies well over its true edge at this k-point. That way is lower than any hop that was found at this charge, so in r²SCAN it would probably ionise first.", "hops": [{"hop": "the vacancy moves", "saddles_on_the_way": 1, "film's_change": {"furthest_move": "O by 2.98 Å", "move_over_0.5_Å": "1 O, 1 Ge and 1 In", "bonds_broken": "2 In–O and 2 Ge–O", "bonds_made": "2 In–O"}, "saddle": {"its_unstable_mode_moves_most": "O", "moving_O's_metals": "In at 2.10 Å (5 O), In at 2.42 Å (6 O), In at 2.54 Å (5 O)", "atoms_within_3.5_Å_of_the_moving_O_xyz": "O 0.00 0.00 0.00; In -1.81 0.11 1.05; In -0.88 -1.21 -1.90; In 0.21 2.52 -0.21; Ge -0.14 -2.63 0.79; O -2.64 -0.30 -0.89; O 2.03 0.67 1.81; In 2.47 -1.11 0.77; O 1.73 2.05 -1.49; O -0.93 -2.92 -0.71; O 1.14 -1.30 -2.65; O -0.64 -0.08 3.13", "imaginary_wavenumber_cm⁻¹": 289}, "end": {"trapped_electrons": {"of_the_highest_filled_level": "Ge with 3 O has 20% (and gains 0.92 e), In with 4 O has 9% (and gains 0.29 e)", "closest_of_those_metals": "Ge–In at 2.67 Å, against 3.33 in the perfect film"}, "metals_about_the_emptied_site": "In2Ge"}, "end_over_the_start_eV": {"r²SCAN": 0.11, "HSE06": 0.03, "DD-PBE0": 0.01, "HISS": -0.23, "HSE06, relaxed": 0.03}, "barrier_eV": {"r²SCAN": 2.6, "HSE06": 2.98, "DD-PBE0": 3.09, "HISS": 3.62, "HSE06, relaxed": 2.87}, "barrier's_range_across_methods": {"eV": 1.02, "percent_of_their_mean": 34}, "zero-point_change_eV": -0.1, "rates": {"100 °C": {"prefactor_THz": 25000.0, "log10_of_the_rate_per_second": {"DD-PBE0": -25.3}}, "250 °C": {"prefactor_THz": 18000.0, "log10_of_the_rate_per_second": {"DD-PBE0": -13.5}}, "400 °C": {"prefactor_THz": 16000.0, "log10_of_the_rate_per_second": {"DD-PBE0": -6.9}}}, "notes": ["At the saddle, in r²SCAN, HSE06, HISS and relaxed HSE06, the highest filled level lies over the conduction edge or within 0.3 eV of it, so in a larger cell the band may take its electrons.", "At the saddle, in HISS, two electrons are unpaired, though the structure was found without spin.", "At the saddle, the program warns of gap_may_close in HSE06, DD-PBE0, HISS and relaxed HSE06.", "Its prefactor is unusually large, as the modes are much softer at the saddle. The harmonic rate may be too high."]}], "notes": ["The search went on past any minimum in which its electrons stayed on the same two metals, or in the same lone pair of a Sn, Sb or Ge, and counted that as its own site."]}], "note_on_the_runs": "A run of rough relaxations has up to four, with the time of all and the steps of the longest.", "run_times": ["rough r²SCAN relaxations of a search, in our DFT code, 8 runs (154 atoms): 212 to 2,062 s each on 4 vCPUs (AMD EPYC, Intel Xeon).", "rough r²SCAN bands, with their saddles and descents, in our DFT code, 47 runs (154 atoms): 160 to 5,257 s each on 4 vCPUs (AMD EPYC, Intel Xeon).", "r²SCAN saddle search and single point, in our DFT code, 5 runs (154 atoms): 242 to 623 s each on 8 vCPUs (AMD EPYC, Intel Xeon).", "single points in HSE06, DD-PBE0, HISS, with the search for lower states, in our DFT code, 4 runs (154 atoms): 712 to 1,044 s each on 16 vCPUs (AMD EPYC, Intel Xeon).", "HSE06 saddle search and single point, in our DFT code, 3 runs (154 atoms): 30 to 41 s each on one H100.", "r²SCAN relaxation and single point, in our DFT code, 4 runs (154 atoms): 178 to 467 s each on 8 vCPUs (AMD EPYC, Intel Xeon).", "HSE06 relaxation and single point, in our DFT code, 4 runs (154 atoms): 346 to 626 s each on 16 vCPUs (AMD EPYC).", "the whole cell's rough r²SCAN force constants, by finite differences, in our DFT code, 6 runs (154 atoms): 3,299 to 6,386 s each on 16 vCPUs (AMD EPYC, Intel Xeon).", "single points in HSE06, DD-PBE0, HISS, with the search for lower states, in our DFT code, 3 runs (154 atoms): 35 to 37 s each on one H100.", "single points in HSE06, DD-PBE0, HISS, with the search for lower states, in our DFT code (154 atoms): 2,485 s on 32 vCPUs (AMD EPYC).", "HSE06 saddle search and single point, in our DFT code (154 atoms): 4,162 s on 16 vCPUs (Intel Xeon)."]}